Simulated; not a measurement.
{"material": "Pc Ag₂ZnSiS₄(010) on P6₃22 SrTa₄O₁₁(10-12)", "family": "junctions of semiconductors and insulators", "design": {"substrate": "SrTa4O11", "film": "Ag2ZnSiS4", "fit": 1}, "method": "One abrupt interface between two stoichiometric slabs in vacuum, at 0 K, with the film strained to the substrate. Indices are on the axes of each space group's standard setting. Each crystal was relaxed beforehand in r²SCAN+rVV10 in VASP. The learned potential PET-MAD ranked its faces and endings, and with D3 chose the arrangement, and but for magnetic metals and some other magnets set the film's thinning and inner displacements and each slab's far face, which DFT holds as they are. r²SCAN+rVV10 in our DFT code (PAW, 480 eV, dipole correction) relaxed up to 6 Å on each side of the interface, and the same atoms of each slab alone, for up to three pairs of endings. The values are those of the pair with the highest work of separation less the cost of its two cuts, which is the potential's less what the bare slabs gain in DFT. That pair's bare substrate is then looked up in a table, made once beforehand, of the slabs that this library's calculations relaxed for the same cut of that face. The lowest in the same cell and on the same k-mesh is taken, unless one on another mesh, or in a smaller cell that tiles this one, is clearly lower. Any with more paired anions is passed over. The table's slab is run as it stands, in this cell and on this k-mesh, and here it's 0.21 J/m² lower than the search's own. So the work of separation, the substrate's bare levels and the dipole are that slab's. The bare film is the search's own, and may not be its lowest. The field that carries the joined cell's band edges to the interface is still fitted with the search's own slab. Band edges are those of the unstrained bulk crystals in HSE06, plus any spin–orbit shift, lined up by the atoms' potentials in each slab's middle, and followed to the interface along any field there. The spin–orbit shifts of SrTa₄O₁₁ and Ag₂ZnSiS₄ are from r²SCAN in VASP.", "check_against_measurements": {"summary": "The valence offsets were compared with published measurements on 103 pairs, whatever face was measured, and the conduction offsets on 40, many of them derived from measured gaps. They were 0.91 and 0.93 eV off (root mean square). Half of the valence offsets were within 0.38 eV, but 19 missed by over 1 eV, and the worst by 3.9 eV. Sorted afterwards, those with a face that is said to be made neutral by a partly filled plane, or with a warning of a field, did no better than predicting no change, and those with a gap of over 6 eV were about 1.2 eV off. The work and the dipole are unchecked. About a fifth of the library was added after this comparison: most of its magnets, ordered alloys and semimetals, every crystal of over 24 atoms, and those with Pr, Nd or a noble gas.", "properties": {"valence offset": {"bar": "missed, with a mean error in a change of 0.92 eV, against a bar of 0.35 and 1.76 for predicting no change", "least_change_taken_as_resolved": "0.95 eV"}, "conduction offset": {"bar": "missed, with a mean error in a change of 0.70 eV, against a bar of 0.35 and 1.42 for predicting no change", "least_change_taken_as_resolved": "0.95 eV"}}}, "warnings": ["Only those faces of SrTa₄O₁₁ that have small cells were tried, so it may have one of lower energy.", "Nothing tests how far the two crystals would react in time, or whether this interface could be grown. Other faces, endings or oxygen contents can give very different values."], "caution": "Some of these results are doubtful; see the notes after them.", "substrate": {"formula": "SrTa4O11", "space_group": "P6_322", "lattice_lengths_A": [6.243, 6.243, 12.349], "face": "(10-12)", "cells_in_the_ending": 1, "outer_planes_before_relaxing": "Ta₂O₂, O₃ at 0.5 Å, O₃ at 0.6 Å, SrTaO at 1.0 Å", "on_the_relaxed_bare_face": "each element's outermost atom lies at a depth of 0.0 Å for O, 0.9 Å for Ta and 1.0 Å for Sr", "hse06_gap_eV": 4.9, "r2scan_rvv10_gap_without_spin_orbit_coupling_eV": 4.09, "spin_orbit_coupling_included": true, "bare_ionisation_energy_eV": 7.74, "bare_electron_affinity_eV": 2.84}, "film": {"formula": "Ag2ZnSiS4", "space_group": "Pc", "lattice_lengths_A": [6.402, 6.529, 10.095], "face": "(010)", "cells_in_the_ending": 1, "outer_planes_before_relaxing": "AgZnS₂, SiS at 1.0 Å, AgS at 1.3 Å", "on_the_relaxed_bare_face": "each element's outermost atom lies at a depth of 0.0 Å for S, 0.9 Å for Ag, 1.1 Å for Zn and 1.2 Å for Si", "note": "The lattice lengths are the unstrained crystal's, and the bare levels the strained film's.", "hse06_gap_eV": 2.98, "r2scan_rvv10_gap_without_spin_orbit_coupling_eV": 2.24, "spin_orbit_coupling_included": true, "bare_ionisation_energy_eV": 6.64, "bare_electron_affinity_eV": 3.66}, "fit": "2 cells of Ag₂ZnSiS₄(010) on 1 of SrTa₄O₁₁(10-12), with [100] along [1-210], in 102.5 Å² and 256 atoms; the film is strained by +4.5% and −2.5% in the plane and −1.4% along its normal", "values": {"valence_offset_eV": 2.19, "conduction_offset_eV": 0.27, "work_of_separation_J_per_m2": 0.91, "shortest_distance_across_A": 1.89, "interface_dipole_eV": 1.09, "alignment": "staggered (type II), with the lower conduction edge in SrTa₄O₁₁ and the higher valence edge in Ag₂ZnSiS₄"}, "standard_errors": {}, "definitions": {"valence_offset_eV": "The film's valence edge less the substrate's.", "conduction_offset_eV": "The film's conduction edge less the substrate's.", "work_of_separation_J_per_m2": "The energy to part the interface into two relaxed slabs, with the film still strained.", "shortest_distance_across_A": "The shortest distance between an atom of the substrate and one of the film.", "interface_dipole_eV": "How far joining raises the film's levels against the substrate's, from where a common vacuum level puts them."}, "search": ["the learned potential PET-MAD, with D3's dispersion, relaxed 64 placings of 2 pairs of endings, and has a work of separation of 1.07 J/m² for this one, against its own bare slabs", "SrTa₄O₁₁ ends, before relaxing and in one cell of its face, in Ta₂O₂, O₃ at 0.5 Å, O₃ at 0.6 Å, SrTaO at 1.0 Å", "Ag₂ZnSiS₄ ends, before relaxing and in one cell of its face, in AgZnS₂, SiS at 1.0 Å, AgS at 1.3 Å"], "other_endings": ["with SrTa₄O₁₁ ending in O, Ta₂O₂ at 1.2 Å, O₅ at 1.7 Å, SrTaO at 2.1 Å (the cut goes through a plane of Ta₂O₄, and leaves it partly filled, with O), the search's own cells rank 0.25 J/m² behind in the same DFT, and that pair was taken no further"], "bonding": "shortest distance across 1.89 Å (Zn–O, the film's atom first); contacts within 1.17 times their covalent radii and 0.7 Å of both atoms' shortest: Zn–O 3.9 per nm² at 1.89–2.04 Å, Ag–O 1.0 per nm² at 2.38 Å, S–Ta 3.9 per nm² at 2.52–2.76 Å, Si–Ta 2.0 per nm² at 3.18–3.25 Å", "structure": {"cell_A": [[6.243, 0.0, 0.0], [0.0, 16.414, 0.0], [0.0, 0.0, 51.84]], "symbols": "O O Ta Ta O O O O O O Sr Ta O O Ta Ta O O O O Sr Ta O O O O O O Ta Ta O O O O Ta Ta O O O O O O Sr Ta O O Ta Ta O O O O Sr Ta O O O O O O Ta Ta O O O O Ta Ta O O O O O O Sr Ta O O Ta Ta O O O O Sr Ta O O O O O O Ta Ta O O O O Ta Ta O O O O O O Sr Ta O O Ta Ta O O O O Sr Ta O O O O O O Ta Ta O O O O Ta Ta O O O O O O Sr Ta O O Ta Ta O O O O Sr Ta O O O O O O Ta Ta O O S Ag S Zn S Si Ag S S Ag Si S Zn S Ag S S Ag S Zn S Si Ag S S Ag Si S Zn S Ag S S Ag S Zn S Si Ag S S Ag Si S Zn S Ag S S Ag S Zn S Si Ag S S Ag Si S Zn S Ag S S Ag S Zn S Si Ag S S Ag Si S Zn S Ag S S Ag S Zn S Si Ag S S Ag Si S Zn S Ag S", "substrate_atoms": 160, "positions_from_the_learned_potential_A": [[3.48, 1.71, 6.63], [1.03, 11.88, 6.68], [5.02, 1.0, 7.32], [4.05, 9.01, 7.29], [1.61, 6.62, 6.89], [5.71, 9.68, 6.81], [2.03, 14.91, 7.1], [2.36, 3.91, 7.09], [2.35, 9.58, 6.79], [0.56, 1.55, 6.86], [6.18, 13.76, 7.51], [2.9, 5.62, 7.62], [4.24, 7.16, 7.37], [4.69, 15.64, 7.62], [1.99, 2.21, 7.99], [0.98, 10.57, 7.86], [5.01, 1.68, 8.97], [4.03, 9.75, 8.91], [4.74, 4.76, 8.32], [3.97, 13.29, 8.65], [0.04, 6.83, 8.81], [2.9, 14.95, 8.66], [0.76, 3.15, 9.2], [2.2, 11.39, 9.24], [2.4, 0.55, 8.9], [2.2, 5.76, 9.34], [6.0, 11.71, 9.06], [1.38, 14.05, 9.48], [4.13, 11.64, 9.74], [5.05, 3.55, 9.75], [0.55, 9.14, 9.58], [3.09, 3.08, 9.64], [0.0, 4.9, 10.61], [3.66, 15.1, 10.71], [1.98, 4.39, 10.81], [1.06, 12.63, 10.79], [4.73, 10.39, 11.12], [3.09, 12.42, 11.21], [5.22, 2.35, 11.32], [5.61, 7.36, 11.21], [5.46, 13.04, 11.17], [3.9, 4.78, 11.19], [3.14, 0.95, 11.45], [0.03, 9.23, 11.45], [0.96, 10.96, 11.73], [1.58, 2.97, 11.99], [5.36, 5.73, 12.24], [4.01, 13.94, 12.24], [1.58, 5.73, 12.24], [1.54, 13.94, 12.24], [1.58, 8.48, 12.48], [0.96, 0.5, 12.74], [3.12, 10.43, 12.91], [0.0, 2.22, 12.91], [3.89, 6.61, 13.24], [5.47, 14.81, 13.24], [5.63, 4.07, 13.24], [5.28, 9.19, 13.29], [3.12, 15.44, 13.31], [4.67, 1.2, 13.54], [1.12, 15.21, 13.69], [2.0, 7.0, 13.69], [3.74, 12.72, 13.75], [6.24, 6.59, 13.87], [3.12, 8.42, 14.67], [0.62, 2.3, 14.79], [5.13, 8.02, 14.85], [4.24, 16.22, 14.85], [1.54, 13.82, 15.0], [0.0, 15.99, 15.23], [2.16, 5.83, 15.25], [2.35, 0.2, 15.3], [0.77, 8.41, 15.3], [2.5, 10.95, 15.3], [6.24, 4.59, 15.63], [3.12, 12.8, 15.63], [4.08, 14.52, 15.8], [4.7, 6.54, 16.06], [2.23, 9.29, 16.3], [0.89, 1.08, 16.3], [4.7, 9.29, 16.3], [4.66, 1.08, 16.3], [4.7, 12.04, 16.55], [4.08, 4.06, 16.81], [0.0, 13.99, 16.98], [3.12, 5.78, 16.98], [0.77, 10.17, 17.31], [2.35, 1.96, 17.31], [2.5, 7.63, 17.31], [2.16, 12.75, 17.36], [6.24, 2.59, 17.38], [1.54, 4.76, 17.61], [4.24, 2.36, 17.76], [5.13, 10.57, 17.76], [0.62, 16.28, 17.81], [3.12, 10.16, 17.94], [0.0, 11.99, 18.73], [3.74, 5.86, 18.86], [2.0, 11.58, 18.92], [1.12, 3.37, 18.92], [4.67, 0.97, 19.07], [3.12, 3.14, 19.3], [5.28, 9.39, 19.32], [5.63, 14.51, 19.37], [5.47, 3.77, 19.37], [3.89, 11.97, 19.37], [3.12, 8.15, 19.69], [6.24, 16.36, 19.69], [0.96, 1.67, 19.87], [1.58, 10.1, 20.12], [5.36, 12.85, 20.37], [4.01, 4.65, 20.37], [1.58, 12.85, 20.37], [1.54, 4.65, 20.37], [1.58, 15.61, 20.62], [0.97, 7.63, 20.86], [3.14, 1.19, 21.08], [0.02, 9.36, 21.08], [3.9, 13.74, 21.4], [5.48, 5.53, 21.36], [5.62, 11.23, 21.39], [5.28, 16.3, 21.42], [3.12, 6.16, 21.46], [4.67, 8.33, 21.69], [1.09, 5.95, 21.8], [2.0, 14.16, 21.76], [3.7, 3.46, 21.91], [0.03, 13.72, 22.01], [3.1, 15.52, 22.82], [0.62, 9.46, 22.91], [5.12, 15.08, 22.95], [4.23, 6.94, 22.97], [1.53, 4.56, 23.16], [0.03, 6.74, 23.34], [2.13, 12.88, 23.34], [2.53, 1.67, 23.51], [2.44, 7.41, 23.48], [0.74, 15.55, 23.5], [0.0, 11.68, 23.81], [3.04, 3.59, 23.84], [4.11, 5.24, 23.97], [4.74, 13.67, 24.2], [2.24, 0.0, 24.5], [0.91, 8.24, 24.56], [4.67, 16.4, 24.35], [4.8, 8.22, 24.47], [4.83, 2.8, 24.72], [4.08, 11.27, 24.95], [0.04, 4.87, 25.19], [2.99, 12.94, 24.97], [0.71, 0.87, 25.55], [2.49, 9.13, 25.42], [2.62, 14.76, 25.47], [2.14, 3.6, 25.53], [0.05, 9.8, 25.59], [1.64, 12.16, 25.97], [4.27, 9.52, 25.75], [5.06, 1.24, 25.7], [0.75, 7.01, 25.9], [3.17, 0.94, 26.03], [1.46, 11.98, 45.21], [3.69, 11.46, 44.32], [1.68, 7.31, 44.8], [3.82, 7.35, 44.15], [5.04, 5.46, 44.28], [0.94, 5.44, 44.06], [1.1, 9.84, 43.92], [4.77, 9.34, 43.6], [1.51, 13.53, 41.96], [4.04, 13.52, 41.9], [4.06, 9.51, 41.58], [1.94, 9.62, 41.47], [0.96, 11.61, 40.78], [4.88, 11.31, 40.78], [0.88, 7.44, 40.75], [4.62, 7.67, 40.64], [1.52, 11.79, 38.51], [4.01, 11.53, 38.38], [1.73, 7.19, 38.35], [4.04, 7.47, 38.38], [5.05, 5.52, 37.68], [0.93, 5.39, 37.53], [0.95, 9.47, 37.37], [4.67, 9.38, 37.22], [1.55, 13.48, 35.49], [4.07, 13.56, 35.34], [4.05, 9.5, 35.18], [1.93, 9.61, 35.04], [0.92, 11.57, 34.33], [4.86, 11.29, 34.36], [0.88, 7.42, 34.32], [4.64, 7.69, 34.2], [1.48, 11.79, 32.1], [3.97, 11.69, 31.99], [1.71, 7.16, 31.91], [4.0, 7.44, 31.94], [5.05, 5.57, 31.05], [0.95, 5.39, 30.95], [0.79, 9.46, 31.17], [4.52, 9.45, 30.91], [1.5, 13.26, 28.99], [3.93, 13.79, 28.71], [3.88, 9.55, 28.89], [1.75, 9.69, 28.82], [0.81, 10.87, 27.12], [4.7, 11.23, 27.85], [0.83, 7.43, 28.22], [4.49, 7.92, 27.7], [1.46, 3.78, 45.21], [3.69, 3.26, 44.32], [1.68, 15.52, 44.8], [3.82, 15.55, 44.15], [5.04, 13.67, 44.28], [0.94, 13.65, 44.06], [1.1, 1.63, 43.92], [4.77, 1.14, 43.6], [1.51, 5.32, 41.96], [4.04, 5.31, 41.9], [4.06, 1.31, 41.58], [1.94, 1.42, 41.47], [0.96, 3.4, 40.78], [4.88, 3.11, 40.78], [0.88, 15.65, 40.75], [4.62, 15.88, 40.64], [1.52, 3.59, 38.51], [4.01, 3.32, 38.38], [1.73, 15.4, 38.35], [4.04, 15.68, 38.38], [5.05, 13.72, 37.68], [0.93, 13.6, 37.53], [0.95, 1.26, 37.37], [4.67, 1.17, 37.22], [1.55, 5.28, 35.49], [4.07, 5.36, 35.34], [4.05, 1.29, 35.18], [1.93, 1.41, 35.04], [0.92, 3.37, 34.33], [4.86, 3.09, 34.36], [0.88, 15.62, 34.32], [4.64, 15.89, 34.2], [1.54, 3.65, 32.09], [4.04, 3.42, 31.9], [1.78, 15.32, 31.94], [4.09, 15.62, 31.95], [5.06, 13.73, 31.09], [0.95, 13.56, 30.99], [1.08, 1.26, 31.18], [4.82, 1.18, 30.96], [1.49, 5.15, 28.94], [3.9, 4.61, 28.98], [4.37, 1.15, 28.88], [2.25, 1.53, 28.89], [1.87, 2.23, 26.79], [5.3, 2.77, 27.82], [1.33, 15.68, 28.6], [5.1, 15.9, 27.81]], "relaxed_positions_A": [[3.48, 1.71, 6.63], [1.03, 11.88, 6.68], [5.02, 1.0, 7.32], [4.05, 9.01, 7.29], [1.61, 6.62, 6.89], [5.71, 9.68, 6.81], [2.03, 14.91, 7.1], [2.36, 3.91, 7.09], [2.35, 9.58, 6.79], [0.56, 1.55, 6.86], [6.18, 13.76, 7.51], [2.9, 5.62, 7.62], [4.24, 7.16, 7.37], [4.69, 15.64, 7.62], [1.99, 2.21, 7.99], [0.98, 10.57, 7.86], [5.01, 1.68, 8.97], [4.03, 9.75, 8.91], [4.74, 4.76, 8.32], [3.97, 13.29, 8.65], [0.04, 6.83, 8.81], [2.9, 14.95, 8.66], [0.76, 3.15, 9.2], [2.2, 11.39, 9.24], [2.4, 0.55, 8.9], [2.2, 5.76, 9.34], [6.0, 11.71, 9.06], [1.38, 14.05, 9.48], [4.13, 11.64, 9.74], [5.05, 3.55, 9.75], [0.55, 9.14, 9.58], [3.09, 3.08, 9.64], [0.0, 4.9, 10.61], [3.66, 15.1, 10.71], [1.98, 4.39, 10.81], [1.06, 12.63, 10.79], [4.73, 10.39, 11.12], [3.09, 12.42, 11.21], [5.22, 2.35, 11.32], [5.61, 7.36, 11.21], [5.46, 13.04, 11.17], [3.9, 4.78, 11.19], [3.14, 0.95, 11.45], [0.03, 9.23, 11.45], [0.96, 10.96, 11.73], [1.58, 2.97, 11.99], [5.36, 5.73, 12.24], [4.01, 13.94, 12.24], [1.58, 5.73, 12.24], [1.54, 13.94, 12.24], [1.58, 8.48, 12.48], [0.96, 0.5, 12.74], [3.12, 10.43, 12.91], [0.0, 2.22, 12.91], [3.89, 6.61, 13.24], [5.47, 14.81, 13.24], [5.63, 4.07, 13.24], [5.28, 9.19, 13.29], [3.12, 15.44, 13.31], [4.67, 1.2, 13.54], [1.12, 15.21, 13.69], [2.0, 7.0, 13.69], [3.74, 12.72, 13.75], [6.24, 6.59, 13.87], [3.12, 8.42, 14.67], [0.62, 2.3, 14.79], [5.13, 8.02, 14.85], [4.24, 16.22, 14.85], [1.54, 13.82, 15.0], [0.0, 15.99, 15.23], [2.16, 5.83, 15.25], [2.35, 0.2, 15.3], [0.77, 8.41, 15.3], [2.5, 10.95, 15.3], [6.24, 4.59, 15.63], [3.12, 12.8, 15.63], [4.08, 14.52, 15.8], [4.7, 6.54, 16.06], [2.23, 9.29, 16.3], [0.89, 1.08, 16.3], [4.7, 9.29, 16.3], [4.66, 1.08, 16.3], [4.7, 12.04, 16.55], [4.08, 4.06, 16.81], [0.0, 13.99, 16.98], [3.12, 5.78, 16.98], [0.77, 10.17, 17.31], [2.35, 1.96, 17.31], [2.5, 7.63, 17.31], [2.16, 12.75, 17.36], [6.24, 2.59, 17.38], [1.54, 4.76, 17.61], [4.24, 2.36, 17.76], [5.13, 10.57, 17.76], [0.62, 16.28, 17.81], [3.12, 10.16, 17.94], [0.0, 11.99, 18.73], [3.74, 5.86, 18.86], [2.0, 11.58, 18.92], [1.12, 3.37, 18.92], [4.67, 0.97, 19.07], [3.12, 3.14, 19.3], [5.28, 9.39, 19.32], [5.63, 14.51, 19.37], [5.47, 3.77, 19.37], [3.89, 11.97, 19.37], [3.12, 8.15, 19.69], [6.24, 16.36, 19.69], [0.96, 1.67, 19.87], [1.58, 10.1, 20.12], [5.36, 12.85, 20.37], [4.01, 4.65, 20.37], [1.58, 12.85, 20.37], [1.54, 4.65, 20.37], [1.58, 15.61, 20.62], [0.96, 7.62, 20.85], [3.14, 1.19, 21.09], [0.02, 9.35, 21.09], [3.9, 13.75, 21.4], [5.47, 5.54, 21.38], [5.62, 11.22, 21.38], [5.28, 16.3, 21.41], [3.12, 6.16, 21.44], [4.66, 8.33, 21.69], [1.11, 5.96, 21.82], [1.99, 14.17, 21.78], [3.71, 3.47, 21.9], [0.02, 13.7, 22.0], [3.1, 15.53, 22.81], [0.62, 9.44, 22.91], [5.12, 15.07, 22.94], [4.24, 6.91, 22.95], [1.53, 4.54, 23.14], [0.03, 6.72, 23.35], [2.14, 12.87, 23.34], [2.53, 1.66, 23.49], [2.42, 7.37, 23.44], [0.76, 15.51, 23.46], [0.01, 11.67, 23.81], [3.05, 3.57, 23.83], [4.11, 5.22, 23.97], [4.73, 13.65, 24.2], [2.26, -0.01, 24.49], [0.91, 8.22, 24.56], [4.66, 16.37, 24.36], [4.79, 8.19, 24.46], [4.82, 2.77, 24.72], [4.08, 11.25, 24.96], [0.05, 4.84, 25.17], [2.99, 12.93, 24.98], [0.71, 0.84, 25.5], [2.49, 9.11, 25.38], [2.6, 14.75, 25.46], [2.15, 3.58, 25.51], [0.04, 9.77, 25.58], [1.62, 12.13, 25.94], [4.27, 9.5, 25.73], [5.07, 1.21, 25.71], [0.76, 6.99, 25.89], [3.16, 0.93, 26.02], [1.5, 11.97, 45.23], [3.72, 11.45, 44.34], [1.71, 7.3, 44.81], [3.85, 7.33, 44.17], [5.07, 5.45, 44.3], [0.98, 5.43, 44.07], [1.13, 9.83, 43.94], [4.8, 9.33, 43.62], [1.54, 13.51, 41.98], [4.07, 13.51, 41.92], [4.1, 9.5, 41.6], [1.97, 9.61, 41.49], [0.99, 11.59, 40.8], [4.91, 11.3, 40.8], [0.91, 7.43, 40.77], [4.65, 7.66, 40.66], [1.55, 11.78, 38.53], [4.04, 11.51, 38.4], [1.77, 7.18, 38.37], [4.07, 7.46, 38.4], [5.09, 5.5, 37.69], [0.96, 5.38, 37.55], [0.98, 9.45, 37.39], [4.7, 9.37, 37.24], [1.58, 13.47, 35.51], [4.1, 13.55, 35.36], [4.09, 9.48, 35.2], [1.96, 9.6, 35.05], [0.95, 11.56, 34.35], [4.89, 11.28, 34.38], [0.91, 7.4, 34.34], [4.67, 7.67, 34.22], [1.52, 11.78, 32.11], [4.01, 11.71, 32.02], [1.72, 7.17, 31.92], [4.02, 7.44, 31.97], [5.07, 5.57, 31.08], [0.97, 5.39, 30.98], [0.8, 9.46, 31.17], [4.53, 9.45, 30.9], [1.53, 13.29, 29.0], [3.99, 13.74, 28.73], [3.89, 9.55, 28.89], [1.76, 9.68, 28.81], [0.8, 10.86, 27.12], [4.71, 11.24, 27.84], [0.84, 7.42, 28.23], [4.49, 7.92, 27.69], [1.5, 3.76, 45.23], [3.72, 3.24, 44.34], [1.71, 15.5, 44.81], [3.85, 15.54, 44.17], [5.07, 13.66, 44.3], [0.98, 13.64, 44.07], [1.13, 1.62, 43.94], [4.8, 1.12, 43.62], [1.54, 5.31, 41.98], [4.07, 5.3, 41.92], [4.1, 1.29, 41.6], [1.97, 1.4, 41.49], [0.99, 3.39, 40.8], [4.91, 3.09, 40.8], [0.91, 15.64, 40.77], [4.65, 15.86, 40.66], [1.55, 3.57, 38.53], [4.04, 3.3, 38.4], [1.77, 15.39, 38.37], [4.07, 15.67, 38.4], [5.09, 13.71, 37.69], [0.96, 13.59, 37.55], [0.98, 1.25, 37.39], [4.7, 1.16, 37.24], [1.58, 5.26, 35.51], [4.1, 5.34, 35.36], [4.09, 1.28, 35.2], [1.96, 1.39, 35.05], [0.95, 3.35, 34.35], [4.89, 3.07, 34.38], [0.91, 15.61, 34.34], [4.67, 15.88, 34.22], [1.56, 3.64, 32.11], [4.07, 3.42, 31.95], [1.81, 15.31, 31.95], [4.12, 15.63, 31.97], [5.09, 13.74, 31.09], [0.99, 13.55, 31.01], [1.1, 1.25, 31.19], [4.84, 1.18, 30.95], [1.51, 5.15, 28.96], [3.93, 4.64, 29.02], [4.38, 1.15, 28.89], [2.26, 1.54, 28.9], [1.87, 2.22, 26.8], [5.27, 2.78, 27.8], [1.35, 15.69, 28.57], [5.11, 15.9, 27.8]], "largest_force_eV_per_A": 0.042}, "notes_on_the_results": {"warnings": ["The joined cell has rearranged, moving an atom of Zn in Ag₂ZnSiS₄ by 1.8 Å, and another search could end elsewhere.", "The crystals have begun to react or mix, and the values include that. These atoms have lost at least half of their shortest bonds to their own crystal, and are bonded to the other: 1 Zn of Ag₂ZnSiS₄ (from S to O) and 1 S of Ag₂ZnSiS₄ (from Zn to Ta).", "Alone, the slab of SrTa₄O₁₁ has rearranged, moving an atom of O by 2.0 Å. Its bare levels are that slab's, and the work is measured against it.", "The method joins the film to the table's slab again only where under 0.5 J/m² of work is left, so this joined cell is the search's own, and may not be the lowest. A lower one would have a higher work, and could have another line-up and dipole.", "The comparison with measurements had each search's own bare slabs and joined cell, so it doesn't test a work that is found this way."]}, "run_times": ["structure search with the learned potential PET-MAD and D3 (256 atoms): 1,026 s on 16 vCPUs (Intel Xeon).", "r²SCAN+rVV10 potentials and edges of a bulk crystal in our DFT code, 2 runs (16 to 32 atoms): 9 to 14 s each on 16 vCPUs (AMD EPYC).", "HSE06 band edges of a bulk crystal in our DFT code (32 atoms): 24 s on 60 vCPUs (AMD EPYC).", "HSE06 band edges of a bulk crystal in our DFT code (16 atoms): 9 s on 16 vCPUs (AMD EPYC).", "r²SCAN+rVV10 relaxation of a slab in our DFT code, 4 runs (96 to 256 atoms): 124 to 2,407 s each on 16 vCPUs (Intel Xeon).", "r²SCAN+rVV10 single point of a slab in our DFT code, 4 runs (96 to 256 atoms): 110 to 439 s each on 16 vCPUs (Intel Xeon).", "r²SCAN+rVV10 relaxation of a slab in our DFT code (256 atoms): 2,157 s on 60 vCPUs (Intel Xeon).", "r²SCAN+rVV10 single point of a slab in our DFT code (256 atoms): 482 s on 60 vCPUs (Intel Xeon).", "r²SCAN+rVV10 single point of the table's slab in our DFT code (160 atoms): 156 s on 16 vCPUs (Intel Xeon).", "HSE06 band edges of SrTa₄O₁₁, at listed points and over the zone, in our DFT code (32 atoms): 130 s on 16 vCPUs (Intel Xeon).", "HSE06 band edges of Ag₂ZnSiS₄, at listed points and over the zone, in our DFT code (16 atoms): 18 s on 16 vCPUs (AMD EPYC)."]}